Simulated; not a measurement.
{"material": "Immm K₂PtS₂(001) on P4/nmm BaHCl(001)", "family": "junctions of semiconductors and insulators", "design": {"substrate": "BaHCl", "film": "K2PtS2", "fit": 1}, "method": "One abrupt interface between two stoichiometric slabs in vacuum, at 0 K, with the film strained to the substrate. Indices are on the axes of each space group's standard setting. Each crystal was relaxed beforehand in r²SCAN+rVV10 in VASP. The learned potential PET-MAD ranked its faces and endings, and with D3 chose the arrangement, and but for magnetic metals and some other magnets set the film's thinning and inner displacements and each slab's far face, which DFT holds as they are. r²SCAN+rVV10 in our DFT code (PAW, 480 eV, dipole correction) relaxed up to 6 Å on each side of the interface, and the same atoms of each slab alone, for up to three pairs of endings. The values are those of the pair with the highest work of separation less the cost of its two cuts, which is the potential's less what the bare slabs gain in DFT. Band edges are those of the unstrained bulk crystals in HSE06, plus any spin–orbit shift from r²SCAN in VASP, lined up by the atoms' potentials in each slab's middle, and followed to the interface along any field there.", "check_against_measurements": {"summary": "The valence offsets were compared with published measurements on 103 pairs, whatever face was measured, and the conduction offsets on 40, many of them derived from measured gaps. They were 0.91 and 0.93 eV off (root mean square). Half of the valence offsets were within 0.38 eV, but 19 missed by over 1 eV, and the worst by 3.9 eV. Sorted afterwards, those with a face that is said to be made neutral by a partly filled plane, or with a warning of a field, did no better than predicting no change, and those with a gap of over 6 eV were about 1.2 eV off. The work and the dipole are unchecked. About a fifth of the library was added after this comparison: most of its magnets, ordered alloys and semimetals, every crystal of over 24 atoms, and those with Pr, Nd or a noble gas.", "properties": {"valence offset": {"bar": "missed, with a mean error in a change of 0.92 eV, against a bar of 0.35 and 1.76 for predicting no change", "least_change_taken_as_resolved": "0.95 eV"}, "conduction offset": {"bar": "missed, with a mean error in a change of 0.70 eV, against a bar of 0.35 and 1.42 for predicting no change", "least_change_taken_as_resolved": "0.95 eV"}}}, "known_limit": "Our DFT code often warns that a k-mesh, which is shifted off Γ, lacks the crystal's symmetry. For 107 bulk crystals with that warning, the HSE06 gaps were within 0.1 eV of VASP's. Its effect on the slabs is untested.", "warnings": ["Nothing tests how far the two crystals would react in time, or whether this interface could be grown. Other faces, endings or oxygen contents can give very different values."], "substrate": {"formula": "BaHCl", "space_group": "P4/nmm", "lattice_lengths_A": [4.369, 4.369, 7.188], "face": "(001)", "cells_in_the_ending": 1, "outer_planes_before_relaxing": "Cl, Ba at 1.0 Å, H₂ at 2.5 Å", "on_the_relaxed_bare_face": "each element's outermost atom lies at a depth of 0.0 Å for Cl, 1.0 Å for Ba and 2.5 Å for H", "hse06_gap_eV": 4.43, "r2scan_rvv10_gap_without_spin_orbit_coupling_eV": 3.65, "spin_orbit_coupling_included": true, "bare_ionisation_energy_eV": 6.4, "bare_electron_affinity_eV": 1.97}, "film": {"formula": "K2PtS2", "space_group": "Immm", "lattice_lengths_A": [3.61, 7.057, 9.307], "face": "(001)", "cells_in_the_ending": 1, "outer_planes_before_relaxing": "K, PtS₂ at 1.8 Å", "on_the_relaxed_bare_face": "each element's outermost atom lies at a depth of 0.0 Å for K, 1.6 Å for Pt and 1.6 Å for S", "note": "The lattice lengths are the unstrained crystal's, and the bare levels the strained film's.", "hse06_gap_eV": 2.4, "r2scan_rvv10_gap_without_spin_orbit_coupling_eV": 1.49, "spin_orbit_coupling_included": true, "bare_ionisation_energy_eV": 2.22, "bare_electron_affinity_eV": -0.19}, "fit": "4 cells of K₂PtS₂(001) on 5 of BaHCl(001), with [2-10] along [120], in 95.4 Å² and 190 atoms; the film is strained by −2.1% and −4.3% in the plane and +1.6% along its normal", "values": {"valence_offset_eV": 3.67, "conduction_offset_eV": 1.64, "work_of_separation_J_per_m2": 0.23, "shortest_distance_across_A": 3.12, "interface_dipole_eV": -0.51, "alignment": "staggered (type II), with the lower conduction edge in BaHCl and the higher valence edge in K₂PtS₂"}, "standard_errors": {}, "definitions": {"valence_offset_eV": "The film's valence edge less the substrate's.", "conduction_offset_eV": "The film's conduction edge less the substrate's.", "work_of_separation_J_per_m2": "The energy to part the interface into two relaxed slabs, with the film still strained.", "shortest_distance_across_A": "The shortest distance between an atom of the substrate and one of the film.", "interface_dipole_eV": "How far joining raises the film's levels against the substrate's, from where a common vacuum level puts them."}, "search": ["the learned potential PET-MAD, with D3's dispersion, relaxed 32 placings, and has a work of separation of 0.28 J/m² for this one", "BaHCl ends, before relaxing and in one cell of its face, in Cl, Ba at 1.0 Å, H₂ at 2.5 Å", "K₂PtS₂ ends, before relaxing and in one cell of its face, in K, PtS₂ at 1.8 Å"], "other_endings": [], "bonding": "shortest distance across 3.12 Å (K–Cl, the film's atom first); contacts within 1.17 times their covalent radii and 0.7 Å of both atoms' shortest: K–Cl 6.3 per nm² at 3.12–3.46 Å", "structure": {"cell_A": [[4.369, 8.738, 0.0], [-8.738, 4.369, 0.0], [0.0, 0.0, 57.6]], "symbols": "Cl Ba H H Ba Cl Cl Ba H H Ba Cl Cl Ba H H Ba Cl Cl Ba H H Ba Cl Cl Ba H H Ba Cl Cl Ba H H Ba Cl Cl Ba H H Ba Cl Cl Ba H H Ba Cl Cl Ba H H Ba Cl Cl Ba H H Ba Cl Cl Ba H H Ba Cl Cl Ba H H Ba Cl Cl Ba H H Ba Cl Cl Ba H H Ba Cl Cl Ba H H Ba Cl K Pt S S K K Pt S S K K Pt S S K K Pt S S K K Pt S S K K Pt S S K K Pt S S K K Pt S S K K Pt S S K K Pt S S K K Pt S S K K Pt S S K K Pt S S K K Pt S S K K Pt S S K K Pt S S K K Pt S S K K Pt S S K K Pt S S K K Pt S S K", "substrate_atoms": 90, "positions_from_the_learned_potential_A": [[-2.18, 4.37, 6.61], [-4.37, 6.55, 7.64], [-4.37, 4.37, 9.14], [-2.19, 6.55, 9.14], [-2.19, 4.37, 10.63], [-4.37, 6.55, 11.62], [-2.18, 4.37, 13.82], [-4.37, 6.55, 14.82], [-4.37, 4.37, 16.31], [-2.18, 6.55, 16.31], [-2.18, 4.37, 17.81], [-4.37, 6.55, 18.81], [-2.18, 4.37, 21.01], [-4.35, 6.52, 21.94], [-4.33, 4.34, 23.54], [-2.19, 6.51, 23.57], [-2.18, 4.37, 25.16], [-4.49, 6.5, 26.1], [-2.18, 8.74, 6.61], [-4.37, 10.92, 7.64], [-4.37, 8.73, 9.14], [-2.19, 10.92, 9.14], [-2.19, 8.74, 10.63], [-4.37, 10.92, 11.62], [-2.18, 8.74, 13.82], [-4.37, 10.92, 14.82], [-4.37, 8.74, 16.31], [-2.18, 10.92, 16.31], [-2.18, 8.74, 17.81], [-4.37, 10.92, 18.81], [-2.18, 8.74, 21.01], [-4.37, 10.92, 21.93], [-4.36, 8.71, 23.44], [-2.18, 10.89, 23.46], [-2.23, 8.73, 24.95], [-4.36, 10.92, 26.01], [-6.55, 4.37, 6.61], [0.0, 2.18, 7.64], [-4.37, 13.1, 9.14], [-6.56, 6.55, 9.14], [-6.56, 4.37, 10.63], [0.0, 2.18, 11.62], [-6.55, 4.37, 13.82], [0.0, 2.18, 14.82], [0.0, 0.0, 16.31], [-6.55, 6.55, 16.31], [-6.55, 4.37, 17.81], [0.0, 2.18, 18.81], [-6.55, 4.37, 21.01], [-0.02, 2.21, 21.94], [-0.01, 0.02, 23.44], [-6.55, 6.55, 23.43], [-6.58, 4.36, 24.85], [0.13, 2.24, 26.12], [2.19, 4.37, 6.61], [0.0, 6.55, 7.64], [-0.0, 4.37, 9.14], [2.18, 6.55, 9.14], [2.18, 4.37, 10.63], [-0.0, 6.55, 11.62], [2.18, 4.37, 13.82], [-0.0, 6.55, 14.82], [0.0, 4.37, 16.31], [2.18, 6.55, 16.31], [2.18, 4.37, 17.81], [-0.0, 6.55, 18.81], [2.18, 4.37, 21.01], [-0.02, 6.56, 21.97], [-0.04, 4.38, 23.54], [2.18, 6.58, 23.46], [-6.52, 8.74, 24.85], [0.04, 6.62, 26.1], [2.19, 8.74, 6.61], [-4.37, 2.18, 7.64], [-0.0, 8.73, 9.14], [-2.19, 2.18, 9.14], [2.18, 8.74, 10.63], [-4.37, 2.18, 11.62], [2.18, 8.74, 13.82], [-4.37, 2.18, 14.82], [0.0, 8.74, 16.31], [-2.18, 2.18, 16.31], [2.18, 8.74, 17.81], [-4.37, 2.18, 18.81], [2.18, 8.74, 21.01], [-4.35, 2.18, 21.97], [0.0, 8.73, 23.52], [-2.17, 2.22, 23.57], [2.24, 8.74, 24.96], [-0.04, 10.82, 26.11], [0.01, 8.65, 50.99], [-3.28, 7.56, 49.37], [-1.25, 6.41, 49.36], [2.34, 7.61, 49.35], [-0.0, 8.65, 47.45], [-2.73, 5.92, 46.48], [0.55, 7.01, 44.6], [1.49, 9.14, 44.61], [-1.48, 8.15, 44.61], [-2.73, 5.91, 42.75], [0.0, 8.65, 41.73], [-3.27, 7.55, 39.88], [-1.24, 6.41, 39.88], [2.34, 7.6, 39.88], [0.0, 8.65, 38.02], [-2.73, 5.92, 37.0], [0.55, 7.01, 35.15], [1.49, 9.14, 35.15], [-1.48, 8.15, 35.15], [-2.73, 5.91, 33.25], [-0.0, 8.65, 32.28], [-3.28, 7.57, 30.41], [-2.35, 9.7, 30.42], [-3.12, 2.16, 30.42], [0.0, 8.67, 28.7], [1.1, 5.38, 50.99], [-2.18, 4.28, 49.37], [-0.15, 3.14, 49.36], [-5.31, 8.7, 49.35], [1.09, 5.37, 47.45], [-1.63, 2.64, 46.48], [1.64, 3.73, 44.6], [2.58, 5.87, 44.61], [-0.39, 4.87, 44.61], [-1.64, 2.64, 42.75], [1.1, 5.37, 41.73], [-2.18, 4.28, 39.88], [-0.15, 3.14, 39.88], [-5.31, 8.69, 39.88], [1.1, 5.37, 38.02], [-1.63, 2.64, 37.0], [1.64, 3.73, 35.15], [2.58, 5.87, 35.15], [-0.39, 4.87, 35.15], [-1.63, 2.65, 33.26], [1.09, 5.39, 32.29], [-2.19, 4.29, 30.32], [-1.26, 6.43, 30.39], [2.34, 7.62, 30.42], [1.08, 5.39, 28.79], [-6.55, 6.47, 50.99], [-1.09, 1.0, 49.37], [-7.8, 4.23, 49.36], [-4.21, 5.42, 49.35], [-6.56, 6.46, 47.45], [3.83, 8.1, 46.48], [-6.0, 4.82, 44.6], [-5.06, 6.96, 44.61], [0.7, 1.6, 44.61], [3.83, 8.1, 42.75], [-6.55, 6.46, 41.73], [-1.09, 1.0, 39.88], [-7.79, 4.23, 39.88], [-4.21, 5.42, 39.88], [-6.55, 6.46, 38.02], [3.83, 8.1, 37.0], [-6.0, 4.82, 35.15], [-5.06, 6.96, 35.15], [0.7, 1.6, 35.15], [3.83, 8.1, 33.26], [-6.55, 6.47, 32.28], [-1.1, 1.02, 30.42], [-0.16, 3.15, 30.41], [-5.31, 8.71, 30.42], [-6.55, 6.48, 28.71], [-5.45, 3.19, 50.99], [-4.37, 10.84, 49.37], [-2.34, 9.69, 49.36], [-3.12, 2.15, 49.35], [-5.46, 3.19, 47.45], [-3.82, 9.19, 46.48], [-0.54, 10.28, 44.6], [-3.97, 3.68, 44.61], [-2.58, 11.43, 44.61], [-3.82, 9.19, 42.75], [-5.46, 3.19, 41.73], [-4.36, 10.83, 39.88], [-2.33, 9.69, 39.88], [-3.12, 2.14, 39.88], [-5.46, 3.18, 38.02], [-3.82, 9.19, 37.0], [-0.54, 10.28, 35.15], [-3.97, 3.68, 35.15], [-2.58, 11.43, 35.15], [-3.82, 9.19, 33.26], [-5.47, 3.2, 32.3], [-4.37, 10.85, 30.41], [-7.81, 4.25, 30.43], [-4.22, 5.44, 30.42], [-5.46, 3.2, 28.82]], "relaxed_positions_A": [[-2.18, 4.37, 6.61], [-4.37, 6.55, 7.64], [-4.37, 4.37, 9.14], [-2.19, 6.55, 9.14], [-2.19, 4.37, 10.63], [-4.37, 6.55, 11.62], [-2.18, 4.37, 13.82], [-4.37, 6.55, 14.82], [-4.37, 4.37, 16.31], [-2.18, 6.55, 16.31], [-2.18, 4.37, 17.81], [-4.37, 6.55, 18.81], [-2.18, 4.37, 21.01], [-4.34, 6.52, 22.01], [-4.32, 4.34, 23.53], [-2.19, 6.52, 23.58], [-2.18, 4.37, 25.19], [-4.5, 6.51, 25.99], [-2.18, 8.74, 6.61], [-4.37, 10.92, 7.64], [-4.37, 8.73, 9.14], [-2.19, 10.92, 9.14], [-2.19, 8.74, 10.63], [-4.37, 10.92, 11.62], [-2.18, 8.74, 13.82], [-4.37, 10.92, 14.82], [-4.37, 8.74, 16.31], [-2.18, 10.92, 16.31], [-2.18, 8.74, 17.81], [-4.37, 10.92, 18.81], [-2.18, 8.74, 21.01], [-4.37, 10.92, 22.0], [-4.35, 8.71, 23.46], [-2.17, 10.88, 23.47], [-2.24, 8.72, 25.04], [-4.36, 10.92, 25.87], [-6.55, 4.37, 6.61], [0.0, 2.18, 7.64], [-4.37, 13.1, 9.14], [-6.56, 6.55, 9.14], [-6.56, 4.37, 10.63], [0.0, 2.18, 11.62], [-6.55, 4.37, 13.82], [0.0, 2.18, 14.82], [0.0, 0.0, 16.31], [-6.55, 6.55, 16.31], [-6.55, 4.37, 17.81], [0.0, 2.18, 18.81], [-6.55, 4.37, 21.01], [-0.02, 2.21, 22.01], [-0.02, 0.03, 23.46], [-6.55, 6.55, 23.43], [-6.58, 4.35, 24.88], [0.14, 2.23, 26.0], [2.19, 4.37, 6.61], [0.0, 6.55, 7.64], [-0.0, 4.37, 9.14], [2.18, 6.55, 9.14], [2.18, 4.37, 10.63], [0.0, 6.55, 11.62], [2.18, 4.37, 13.82], [0.0, 6.55, 14.82], [0.0, 4.37, 16.31], [2.18, 6.55, 16.31], [2.18, 4.37, 17.81], [0.0, 6.55, 18.81], [2.18, 4.37, 21.01], [-0.02, 6.57, 22.03], [-0.04, 4.4, 23.54], [2.17, 6.59, 23.48], [-6.52, 8.75, 24.88], [0.06, 6.61, 26.05], [2.19, 8.74, 6.61], [-4.37, 2.18, 7.64], [-0.0, 8.73, 9.14], [-2.19, 2.18, 9.14], [2.18, 8.74, 10.63], [-4.37, 2.18, 11.62], [2.18, 8.74, 13.82], [-4.37, 2.18, 14.82], [0.0, 8.74, 16.31], [-2.18, 2.18, 16.31], [2.18, 8.74, 17.81], [-4.37, 2.18, 18.81], [2.18, 8.74, 21.01], [-4.35, 2.17, 22.03], [0.0, 8.73, 23.55], [-2.18, 2.21, 23.58], [2.25, 8.75, 25.05], [-0.05, 10.85, 26.04], [0.0, 8.67, 50.97], [-3.28, 7.57, 49.34], [-1.25, 6.43, 49.34], [2.33, 7.62, 49.32], [-0.01, 8.66, 47.42], [-2.73, 5.93, 46.45], [0.54, 7.02, 44.58], [1.48, 9.16, 44.58], [-1.49, 8.16, 44.58], [-2.73, 5.93, 42.73], [-0.0, 8.66, 41.7], [-3.28, 7.57, 39.85], [-1.25, 6.43, 39.85], [2.33, 7.62, 39.85], [-0.0, 8.66, 38.0], [-2.73, 5.93, 36.98], [0.54, 7.02, 35.12], [1.48, 9.16, 35.12], [-1.49, 8.16, 35.12], [-2.74, 5.93, 33.22], [-0.01, 8.66, 32.28], [-3.29, 7.57, 30.32], [-2.35, 9.7, 30.33], [-3.12, 2.16, 30.39], [-0.0, 8.67, 28.72], [1.09, 5.39, 50.97], [-2.19, 4.29, 49.34], [-0.16, 3.15, 49.34], [-5.31, 8.71, 49.32], [1.08, 5.38, 47.42], [-1.64, 2.65, 46.45], [1.63, 3.74, 44.58], [2.58, 5.88, 44.58], [-0.4, 4.88, 44.58], [-1.64, 2.65, 42.73], [1.09, 5.38, 41.7], [-2.19, 4.29, 39.85], [-0.16, 3.15, 39.85], [-5.31, 8.71, 39.85], [1.09, 5.38, 38.0], [-1.64, 2.65, 36.98], [1.63, 3.74, 35.12], [2.58, 5.88, 35.12], [-0.4, 4.88, 35.12], [-1.64, 2.65, 33.23], [1.09, 5.39, 32.28], [-2.19, 4.29, 30.32], [-1.26, 6.43, 30.38], [2.34, 7.62, 30.33], [1.04, 5.39, 28.78], [-6.55, 6.48, 50.97], [-1.1, 1.02, 49.34], [-7.81, 4.24, 49.34], [-4.22, 5.44, 49.32], [-6.56, 6.48, 47.42], [3.82, 8.11, 46.45], [-6.01, 4.84, 44.58], [-5.07, 6.97, 44.58], [0.69, 1.61, 44.58], [3.82, 8.11, 42.73], [-6.56, 6.48, 41.7], [-1.1, 1.01, 39.85], [-7.8, 4.24, 39.85], [-4.22, 5.43, 39.85], [-6.56, 6.47, 38.0], [3.82, 8.11, 36.98], [-6.01, 4.84, 35.12], [-5.07, 6.97, 35.12], [0.69, 1.61, 35.12], [3.82, 8.11, 33.21], [-6.56, 6.48, 32.27], [-1.09, 1.02, 30.33], [-0.16, 3.15, 30.38], [-5.32, 8.72, 30.33], [-6.56, 6.49, 28.69], [-5.46, 3.21, 50.97], [-4.38, 10.85, 49.34], [-2.35, 9.7, 49.34], [-3.13, 2.16, 49.32], [-5.47, 3.2, 47.42], [-3.83, 9.21, 46.45], [-0.55, 10.3, 44.58], [-3.98, 3.7, 44.58], [-2.58, 11.44, 44.58], [-3.83, 9.2, 42.73], [-5.47, 3.2, 41.7], [-4.37, 10.84, 39.85], [-2.34, 9.7, 39.85], [-3.13, 2.15, 39.85], [-5.47, 3.2, 38.0], [-3.83, 9.21, 36.98], [-0.55, 10.3, 35.12], [-3.98, 3.7, 35.12], [-2.58, 11.44, 35.12], [-3.83, 9.2, 33.21], [-5.48, 3.2, 32.28], [-4.37, 10.85, 30.31], [-7.8, 4.24, 30.32], [-4.22, 5.44, 30.37], [-5.43, 3.19, 28.79]], "largest_force_eV_per_A": 0.019}, "run_times": ["structure search with the learned potential PET-MAD and D3 (190 atoms): 198 s on 16 vCPUs (Intel Xeon).", "r²SCAN+rVV10 potentials and edges of a bulk crystal in our DFT code, 2 runs (5 to 6 atoms): 5 to 10 s each on 16 vCPUs (AMD EPYC, Intel Xeon).", "HSE06 band edges of a bulk crystal in our DFT code, 2 runs (5 to 6 atoms): 6 to 16 s each on 16 vCPUs (AMD EPYC, Intel Xeon).", "r²SCAN+rVV10 relaxation of a slab in our DFT code, 3 runs (90 to 190 atoms): 38 to 738 s each on 16 vCPUs (Intel Xeon).", "r²SCAN+rVV10 single point of a slab in our DFT code, 3 runs (90 to 190 atoms): 42 to 178 s each on 16 vCPUs (Intel Xeon)."]}